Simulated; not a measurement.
{"material": "Mo2N", "structure_type": "fcc metal with ordered N in half of its octahedral holes", "space_group": "I4_1/amd (141)", "method": "Plane-wave PAW DFT, on a perfect, fully ordered crystal. r²SCAN, PBEsol and RPBE each relaxed it at 0 K within its space group, and searched its primitive cell for a lower electronic or magnetic state. Each keeps its own lattice. The main method is r²SCAN, whose lattice and moments any further method takes, with no such search. Spin–orbit coupling is left out unless it's named. The values are thermal means at 295 K over the interpolated bands' Fermi surface, of both spins. ρλ is the resistivity times the mean free path if every state has the same path, and at equal specularity and reflection a lower one usually means that walls and grain boundaries cost less. Its mean is that of the mean conductivity. The ballistic conductance is per area of the named plane. Sheets are counted in the double-zone scheme where the space group sticks bands together. A separate HSE06 run did search for a lower state, and the doubts give its result. These values have no lab check of their own.", "conventional_cell_by_method": {"r²SCAN": {"a_A": 4.2546, "c_A": 7.9265}, "PBEsol": {"a_A": 4.2139, "c_A": 7.953}, "RPBE": {"a_A": 4.2728, "c_A": 8.0622}}, "primitive_cell_in_r²SCAN": {"vectors_A": [[-2.1273, 2.1273, 3.9632], [2.1273, -2.1273, 3.9632], [2.1273, 2.1273, -3.9632]], "fractional_sites": [["Mo", 0.2636, 0.2636, 0.0], ["Mo", 0.0136, 0.5136, 0.5], ["Mo", 0.4864, 0.9864, 0.5], ["Mo", 0.7364, 0.7364, 0.0], ["N", 0.0, 0.0, 0.0], ["N", 0.75, 0.25, 0.5]]}, "doubts": ["Some of these results are doubtful; see the notes after them."], "by_method": {"r²SCAN": {"rho_lambda_1e-16_ohm_m2": {"along a": 7.88, "along c": 8.84, "mean": 8.17}, "ballistic_conductance_1e15_S_m2": {"(001)": 0.854, "(100)": 0.932, "(110)": 0.925, "(101)": 0.924, "(111)": 0.928, "mean over all planes": 0.918}, "area_of_both_spins_per_A2": 37.4, "mean_speed_1e5_m_s": 4.63, "states_per_eV_and_atom": 0.666}, "PBEsol": {"rho_lambda_1e-16_ohm_m2": {"along a": 7.45, "along c": 8.33, "mean": 7.72}, "ballistic_conductance_1e15_S_m2": {"(001)": 0.91, "(100)": 0.986, "(110)": 0.979, "(101)": 0.98, "(111)": 0.982, "mean over all planes": 0.971}, "area_of_both_spins_per_A2": 39.6, "mean_speed_1e5_m_s": 4.46, "states_per_eV_and_atom": 0.744}, "RPBE": {"rho_lambda_1e-16_ohm_m2": {"along a": 7.71, "along c": 8.61, "mean": 7.99}, "ballistic_conductance_1e15_S_m2": {"(001)": 0.878, "(100)": 0.952, "(110)": 0.946, "(101)": 0.947, "(111)": 0.949, "mean over all planes": 0.939}, "area_of_both_spins_per_A2": 38.3, "mean_speed_1e5_m_s": 4.24, "states_per_eV_and_atom": 0.788}, "r²SCAN with spin–orbit coupling": {"rho_lambda_1e-16_ohm_m2": {"along a": 7.92, "along c": 8.96, "mean": 8.24}, "ballistic_conductance_1e15_S_m2": {"(001)": 0.844, "(100)": 0.926, "(110)": 0.918, "(101)": 0.917, "(111)": 0.921, "mean over all planes": 0.91}, "area_of_both_spins_per_A2": 37.1, "mean_speed_1e5_m_s": 4.53, "states_per_eV_and_atom": 0.672}, "LAK": {"rho_lambda_1e-16_ohm_m2": {"along a": 8.05, "along c": 8.9, "mean": 8.31}, "ballistic_conductance_1e15_S_m2": {"(001)": 0.841, "(100)": 0.909, "(110)": 0.906, "(101)": 0.909, "(111)": 0.912, "mean over all planes": 0.902}, "area_of_both_spins_per_A2": 36.8, "mean_speed_1e5_m_s": 4.7, "states_per_eV_and_atom": 0.636}, "TASK": {"rho_lambda_1e-16_ohm_m2": {"along a": 7.94, "along c": 8.95, "mean": 8.25}, "ballistic_conductance_1e15_S_m2": {"(001)": 0.845, "(100)": 0.924, "(110)": 0.915, "(101)": 0.917, "(111)": 0.919, "mean over all planes": 0.909}, "area_of_both_spins_per_A2": 37.0, "mean_speed_1e5_m_s": 4.87, "states_per_eV_and_atom": 0.626}, "HSE06": {"rho_lambda_1e-16_ohm_m2": {"along a": 8.23, "along c": 8.98, "mean": 8.46}, "ballistic_conductance_1e15_S_m2": {"(001)": 0.83, "(100)": 0.891, "(110)": 0.888, "(101)": 0.892, "(111)": 0.894, "mean over all planes": 0.886}, "area_of_both_spins_per_A2": 36.1, "mean_speed_1e5_m_s": 5.55, "states_per_eV_and_atom": 0.531}}, "mean_rho_lambda": {"range_across_methods_as_percent_of_their_mean": 9.1, "over_copper's_in_the_same_functional": {"r²SCAN": 1.24, "PBEsol": 1.18, "RPBE": 1.15, "r²SCAN with spin–orbit coupling": 1.25, "LAK": 1.26, "TASK": 1.26, "HSE06": 1.29}}, "sheets_in_r²SCAN_at_0_K_with_at_least_1_percent_of_the_area": [{"copies": 1, "form": "open", "percent_of_the_area": 31.0, "mean_speed_1e5_m_s": 5.11}, {"copies": 1, "form": "open", "percent_of_the_area": 24.0, "mean_speed_1e5_m_s": 4.07}, {"copies": 1, "form": "closed, around electrons", "percent_of_the_area": 19.0, "mean_speed_1e5_m_s": 4.8}, {"copies": 1, "form": "closed, around electrons", "percent_of_the_area": 17.0, "mean_speed_1e5_m_s": 4.35}, {"copies": 1, "form": "closed, around holes", "percent_of_the_area": 7.0, "mean_speed_1e5_m_s": 4.43}, {"copies": 1, "form": "closed, around electrons", "percent_of_the_area": 1.8, "mean_speed_1e5_m_s": 5.52}, {"copies": 4, "form": "closed, around holes", "percent_of_the_area": 1.0, "mean_speed_1e5_m_s": 4.1}], "percent_of_the_projected_states_within_0.1_eV_of_the_Fermi_level_in_r²SCAN": {"Mo s": 1, "Mo p": 2, "Mo d": 89, "N s": 1, "N p": 7}, "notes_on_the_results": {"doubts": ["In r²SCAN, PBEsol, RPBE and r²SCAN with spin–orbit coupling the program warned that its phonons hadn't converged with their meshes.", "Its lattice has imaginary harmonic phonons at 295 K in r²SCAN, PBEsol, RPBE and r²SCAN with spin–orbit coupling, of up to 13i meV. Whether the real crystal keeps this structure wasn't calculated.", "In HSE06 the program warned of a possible lower state, with a gap or unpaired spins, though true metals can get that warning too. A search of the primitive cell found none."]}, "run_times": ["r²SCAN relaxation of the crystal, with a search for lower electronic states, in the DFT code (6 atoms): 188 s on 32 vCPUs (AMD EPYC).", "PBEsol relaxation of the crystal, with a search for lower electronic states, in the DFT code (6 atoms): 154 s on 32 vCPUs (AMD EPYC).", "RPBE relaxation of the crystal, with a search for lower electronic states, in the DFT code (6 atoms): 265 s on 32 vCPUs (Intel Xeon).", "r²SCAN Fermi surface, in the DFT code (6 atoms): 22 s on 16 vCPUs (AMD EPYC).", "PBEsol Fermi surface, in the DFT code (6 atoms): 17 s on 16 vCPUs (AMD EPYC).", "RPBE Fermi surface, in the DFT code (6 atoms): 14 s on 16 vCPUs (AMD EPYC).", "r²SCAN with spin–orbit coupling Fermi surface, in the DFT code (6 atoms): 53 s on 16 vCPUs (AMD EPYC).", "LAK Fermi surface, in the DFT code (6 atoms): 17 s on 16 vCPUs (AMD EPYC).", "TASK Fermi surface, in the DFT code (6 atoms): 23 s on 16 vCPUs (AMD EPYC).", "HSE06 Fermi surface, in the DFT code (6 atoms): 134 s on 16 vCPUs (AMD EPYC).", "HSE06 Fermi surface after a search for lower electronic states, in the DFT code (6 atoms): 421 s on 16 vCPUs (AMD EPYC)."]}